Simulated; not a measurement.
{"title": "Ordered monolayers of R–CH=CH₂ (R = phenyl) on Si(100)-(2×1), with one H on each dimer atom", "method": "Plane-wave PAW DFT in VASP 6.6.1, at 0 K with no vibrations. rev-vdW-DF2 relaxed the structures, and r²SCAN+rVV10, optB88-vdW and BEEF-vdW are single points on those. The three vdW-DFs use VASP's recommended PAW datasets at 500 eV, and r²SCAN+rVV10 harder ones at 600 eV. The single points have real-space projectors, a dipole correction and on a metal a finer mesh of k-points than the relaxations. Smearing is Gaussian, of 0.15 eV on a metal and otherwise 0.03, and energies are extrapolated to none. At each density, rigid molecules with extended chains were packed from random starts, the learned potential PET-MAD-S with D3 relaxed and varied the best of those, and DFT relaxed the lowest few. The free molecule is the lowest of up to four conformers, with its chain extended.", "known_errors": "This kind of calculation missed our marks against measured monolayers, each of which was compared at its measured density, or else at the one with the lowest energy per molecule. For 33 layers the change of work function was off by 0.5 to 0.6 eV (69 to 87%, by the functional), mostly too negative, which is about as poor as guessing one value. Only 8 of those were measured from a clean face, and there rev-vdW-DF2 was off by 0.4 eV (56%). The tilts of 22 were off by 23° (109%), mostly too large. The thicknesses of 13 were off by 18%, and the densities of 18 by 19%, both mostly too small. The energies are unchecked. A second, harder search of 55 random layers found a packing over 0.1 eV lower for 3 of them, by up to 0.3 eV (16%). It moved their changes of work function, which depend strongly on the packing, by about 0.14 eV (12%) on average, and by up to 1.6 eV. Finer k-points moved 16 layers' energies by at most 0.02 eV (0.3% on average). The layer is a perfect crystal with at most three molecules in its cell, on a flat face. So small a cell can space the heads unevenly, which overstates a layer's crowding. A real layer has disordered chains, domains and pinholes, and may rebuild the face, as thiolates do on Cu, Ag and Au by binding adatoms. The search started from the stated form of the head, with acidic protons free to move, so another form may be lower. No barrier to forming the layer, or to its falling apart, was calculated. The energies leave out the entropy that a gas loses on binding, and any solvent, so they don't by themselves say which density forms. ", "face": {"name": "Si(100)-(2×1), with one H on each dimer atom", "made": "The slab was cut from the bulk crystal, with 7 atomic layers and an H-capped back. The lowest 2 layers and their H are held. It keeps the lattice constants of r²SCAN+rVV10, and was relaxed again in each layer's own cell.", "caveat": "This is the flat monohydride, whereas a wafer that was last cleaned in HF is rougher and richer in H."}, "molecule": {"formula": "C₈H₈", "smiles": "C=Cc1ccccc1", "R": "phenyl"}, "equation": "Si–H* + R–CH=CH₂ → Si–CH₂CH₂R*", "notation": "* marks what is on the face, and a negative energy is downhill from the clean face and the gas. A tilt is from the face's normal, and the thickness runs from the clean face's highest atom to each molecule's highest, both other than H, and is averaged over the cell's molecules. The change of work function is that of the vacuum level over the face, against that under the slab. It leaves out band bending.", "layers": [{"molecules_per_nm²": 3.38, "area_per_molecule_Å²": 29.5, "molecules_in_the_cell": 2, "k_points": "2×2", "energy_of_the_equation_per_molecule_eV": {"rev-vdW-DF2": -1.6, "r²SCAN+rVV10": -1.67, "optB88-vdW": -1.7, "BEEF-vdW": -1.42}, "energy_per_area_in_rev-vdW-DF2_eV_per_nm²": -5.4, "change_of_work_function_eV": {"rev-vdW-DF2": -0.48, "r²SCAN+rVV10": -0.47, "optB88-vdW": -0.48, "BEEF-vdW": -0.47}, "tilt_of_each_tail_degrees": [13, 34], "thickness_Å": 6.7, "each_molecule's_bonds_to_the_face_Å": ["C–Si 1.91", "C–Si 1.91"], "packings_relaxed_with_the_potential": 80, "DFT's_other_packings_above_it_eV_per_molecule": [0.0, 0.02]}], "structure_of_one_layer": {"molecules_per_nm²": 3.38, "cell_Å": [[5.436, -5.436, 0.0], [5.436, 5.436, 0.0], [0.0, 0.0, 36.0]], "atoms_Å": ["Si -0.00 -0.00 1.93 held", "H 4.63 4.63 1.01 held", "H 0.81 0.81 1.01 held", "Si 5.44 0.00 1.93 held", "H 4.63 -0.80 1.00 held", "H 6.24 0.80 1.00 held", "Si 4.08 1.36 3.29 held", "Si 4.08 -4.08 3.29 held", "Si 2.74 -0.03 4.66", "Si 8.13 0.02 4.66", "Si 6.80 1.35 6.11", "Si 1.36 1.36 5.95", "Si 5.44 -0.00 7.53", "Si -0.01 0.02 7.28", "Si 4.15 -4.15 8.81", "Si 4.02 1.44 8.79", "Si 8.65 -0.52 10.01", "H 8.20 -0.16 11.40", "Si 2.21 0.49 9.98", "H 2.59 0.06 11.38", "Si 2.72 2.72 1.93 held", "H 1.91 1.91 1.01 held", "H 3.52 3.52 1.01 held", "Si 2.72 -2.72 1.93 held", "H 7.35 1.91 1.00 held", "H 3.52 -1.91 1.00 held", "Si 1.36 -1.36 3.29 held", "Si 6.79 -1.36 3.29 held", "Si 5.46 2.70 4.66", "Si 5.41 -2.69 4.66", "Si 4.08 -1.36 6.11", "Si 4.07 4.08 5.95", "Si 2.72 -2.72 7.52", "Si 2.73 2.71 7.28", "Si 6.87 -1.45 8.77", "Si 6.71 4.15 8.75", "Si 5.95 -3.22 10.05", "Si 4.96 3.23 10.04", "C 5.61 -2.78 11.88", "C 5.12 -3.98 12.72", "C 5.38 -3.82 14.20", "C 4.35 -3.48 15.09", "C 4.61 -3.32 16.45", "C 5.91 -3.50 16.94", "C 6.94 -3.84 16.06", "C 6.67 -4.00 14.71", "H 6.56 -2.39 12.29", "H 4.89 -1.94 11.94", "H 5.63 -4.90 12.37", "H 4.04 -4.13 12.54", "H 3.33 -3.35 14.72", "H 3.80 -3.07 17.13", "H 6.11 -3.38 18.01", "H 7.96 -3.98 16.43", "H 7.48 -4.27 14.02", "C 5.57 2.76 11.79", "C 4.47 2.54 12.84", "C 5.05 2.02 14.13", "C 5.31 0.65 14.29", "C 5.92 0.16 15.45", "C 6.27 1.05 16.47", "C 6.02 2.41 16.33", "C 5.41 2.90 15.17", "H 6.18 1.84 11.68", "H 6.27 3.55 12.14", "H 3.73 1.81 12.45", "H 3.93 3.49 13.02", "H 5.03 -0.04 13.49", "H 6.11 -0.91 15.55", "H 6.75 0.67 17.38", "H 6.29 3.11 17.12", "H 5.22 3.97 15.06"]}, "run_times": ["rev-vdW-DF2 relaxation of a molecule in VASP, with the learned potential PET-MAD-S choosing the steps (16 atoms): 182 s on 32 vCPUs (AMD EPYC).", "single points of a molecule in VASP, in rev-vdW-DF2, optB88-vdW, BEEF-vdW (16 atoms): 228 s on 32 vCPUs (AMD EPYC).", "single points of a molecule in VASP, in r²SCAN+rVV10 (16 atoms): 227 s on 32 vCPUs (AMD EPYC).", "search over packings with the learned potential PET-MAD-S and D3 (72 atoms): 472 s on 32 vCPUs (AMD EPYC).", "rev-vdW-DF2 relaxation in VASP, with the learned potential PET-MAD-S choosing the steps, 3 runs (72 atoms): 559 to 954 s each on 32 vCPUs (AMD EPYC).", "rev-vdW-DF2 relaxation in VASP, with the learned potential PET-MAD-S choosing the steps, 3 runs (40 atoms): 457 to 793 s each on 16 vCPUs (AMD EPYC).", "single points in VASP, in rev-vdW-DF2, optB88-vdW, BEEF-vdW (72 atoms): 315 s on 32 vCPUs (AMD EPYC).", "single points in VASP, in r²SCAN+rVV10, 2 runs (40 to 72 atoms): 334 to 353 s each on 32 vCPUs (AMD EPYC).", "single points in VASP, in rev-vdW-DF2, with spin (72 atoms): 246 s on 32 vCPUs (AMD EPYC).", "single points in VASP, in rev-vdW-DF2, optB88-vdW, BEEF-vdW (40 atoms): 657 s on 16 vCPUs (AMD EPYC)."]}